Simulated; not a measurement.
{"formula": "Y10SiSb5", "space_group": "Pmc2_1", "property": "magnetic ground state among collinear orders", "method": {"name": "r²SCAN+rVV10", "program": "dft", "known_error": "On metals with no moment on V to Ni or in an f shell in our tests, it told rightly whether a magnet has a net moment or is an antiferromagnet in 4 of 7, gave moments to 7 of 18 that have no magnetic order, and made weak magnets' moments several times too large. Its competing phases and elements may have used any of our builds. Put on one zero, their energies agreed within 0.13 meV per atom in nine of ten, but about one magnetic run in fifty ended in another state."}, "notes": ["The moments are spins alone, and a site's is that within a sphere whose radius is about 0.4 of its atom's shortest bond.", "A label such as Y1 counts that element's sites, in the structure's order.", "The values with spin–orbit coupling rest on a further run, with no atom moved and the spins started along c. All the others leave it out.", "The polarisation is averaged over about 0.1 eV."], "caution": "Some of these results are doubtful; see the notes after them.", "structure": {"cell": {"a": 9.132, "b": 8.038, "c": 11.952}, "sites": [["Y", "2a", 0, 0.0885, 0], ["Y", "2a", 0, 0.21, 0.2884], ["Y", "2a", 0, 0.3905, 0.5828], ["Y", "2b", 0.5, 0.096, 0.9971], ["Y", "2b", 0.5, 0.2746, 0.283], ["Y", "2b", 0.5, 0.42, 0.5616], ["Y", "4c", 0.1877, 0.4381, 0.8534], ["Y", "4c", 0.2928, 0.063, 0.7182], ["Si", "2a", 0, 0.1703, 0.7682], ["Sb", "2b", 0.5, 0.3401, 0.8095], ["Sb", "4c", 0.2404, 0.3158, 0.1134], ["Sb", "4c", 0.2581, 0.1829, 0.459]], "relaxed_in": "r²SCAN+rVV10", "starting_structure": "a guess, made by putting other elements into another crystal's structure, and relaxing or resizing it with learned potentials"}, "values": {"magnetic_order": "ferromagnetic", "kind_of_order_is_decided_in_this_method": false, "net_moment_μB_per_formula_unit": 1.28, "magnetisation_T": 0.034, "site_moments_μB": {"Y1": 0.07, "Y2": 0.07, "Y5": 0.11, "Y6": 0.11, "Y7": 0.04, "Y8": 0.05}, "spin_polarisation_at_fermi_level_percent": 0, "with_spin_orbit": {"net_spin_moment_μB_per_formula_unit": 1.03}, "without_it_on_the_same_k_points": {"net_spin_moment_μB_per_formula_unit": 1.02}, "list_of_orders": [{"order": "parallel spins", "energy_meV_per_magnetic_atom": 0}, {"order": "no moments", "energy_meV_per_magnetic_atom": 2.6}]}, "ground_state": {"method": "r²SCAN+rVV10", "program": "dft", "energy_above_hull_meV_per_atom": 5}, "notes_on_the_results": {"notes": ["By their coarse meshes of k-points, the list's energies can be several meV off.", "The magnetic order is undecided, since the lowest states are too close to rank with confidence. One of them has no moments, and the values are for another. DFT often gives a metal weak moments that the real one lacks, so this one's may not be real.", "No state is clearly lower than this one, of those found from seven collinear starts. The list's distances and energies, per magnetic atom, are from rougher runs with fewer k-points, on the structure relaxed from parallel spins. With the full k-points, and relaxed only where that promised a gain, the best other state lies 2.2 meV per magnetic atom higher. Most of the moment lies outside the spheres of the atoms that count as magnetic, so these energies aren't couplings between those atoms' spins. One rougher run, whose opposed spins are slight within the atomic spheres, ended 0.3 meV per magnetic atom below parallel spins, and isn't counted among the other states. The atoms that count as magnetic here are 2/5 of the Y."]}}